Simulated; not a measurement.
{"series": "Local modes of an interstitial atom in polar orthorhombic HfO₂", "what_changes": "the atom, with its charge", "about": "These values are gathered from the members' own records, and the series may have further members that aren't given here. A pair of members is compared in the methods that have both. The methods disagree on it if two put it in opposite orders, each by more than any stated margin, and it's otherwise too close to tell if one is within that margin. Signs are counted likewise. A percentage is null where the mean size is within the margin. Agreement between methods doesn't show that they're right.", "quantities": [{"quantity": "the harmonic wavenumber of the highest local vibrational mode of the defect's light atoms and their neighbours, in cm⁻¹", "methods_and_checks": [{"for": ["H_i(+1)", "H_i(-1)"], "about": "Plane-wave PAW DFT in VASP, by finite displacements, in cells of 64 to 224 sites. Each method relaxes the defect itself, on one fixed lattice. A mode counts as local only outside the host's phonon bands, so a defect with none may still vibrate faster than one whose mode lies in a gap between them. Another method's value is for the mode that is highest in r²SCAN, though it may not be that method's own highest. It's r²SCAN's value times their ratio, which may be from a smaller cell or fewer k-points. A small v is a vacancy. For modes of H, r²SCAN passed a check against 43 measured lines, mostly stretches, in Si, Ge, III–V and II–VI compounds and oxides. Taking the anharmonic fundamental where one is given, it was 3.3% off on average and 12% at worst, and its changes between defects in one host were 15% off, with the right sign in all 61 that were over 3%. Ten of those stretches have only a harmonic value, which was 5% too high on average. With the same anharmonic shifts, HSE06 was about 4% off (mostly too high), PBEsol 6% (mostly too low) and RPBE 3%."}, {"for": ["O_i(0)"], "about": "Plane-wave PAW DFT in VASP, by finite displacements, in cells of 64 to 224 sites. Each method relaxes the defect itself, on one fixed lattice. A mode counts as local only outside the host's phonon bands, so a defect with none may still vibrate faster than one whose mode lies in a gap between them. Another method's value is for the mode that is highest in r²SCAN, though it may not be that method's own highest. It's r²SCAN's value times their ratio, which may be from a smaller cell or fewer k-points. A small v is a vacancy. For modes of heavier atoms, r²SCAN passed a check against 45 measured lines in semiconductors, with none in an oxide. It found no mode for one. Its harmonic values of the rest were 2.0% off on average and 9% at worst, and its changes between defects in one host were 8% off, with the right sign in 269 of the 270 that were over 3%. HSE06 was about 2% off, and PBEsol and RPBE 3 to 4% too low."}], "members": [{"member": "H_i(+1)", "note": "In r²SCAN it lies 353% above the host's phonon bands. The light atom with the largest share is H (94%), which is nearest to O at 0.97 Å and Hf at 2.41 Å.", "r²SCAN": 3566.0, "HSE06": 3640.0, "PBEsol": 3354.0, "RPBE": 3474.0}, {"member": "H_i(-1)", "note": "In r²SCAN it lies 103% above the host's phonon bands. The light atom with the largest share is H (98%), which is nearest to Hf at 1.94 Å and Hf at 2.00 Å.", "r²SCAN": 1596.0, "HSE06": 1588.0, "PBEsol": 1528.0, "RPBE": 1581.0}, {"member": "O_i(0)", "note": "In r²SCAN it lies 20% above the host's phonon bands. The light atom with the largest share is O (54%), which is nearest to O at 1.45 Å and Hf at 2.09 Å.", "r²SCAN": 946.0, "HSE06": 1050.0, "PBEsol": 914.0, "RPBE": 904.0}], "agreement": {"margin": 10.0, "all methods": {"on_each_member's_sign": {"agree": 3, "disagree": 0}, "on_each_pair's_order": {"agree": 3, "disagree": 0}}, "HSE06 against r²SCAN": {"on_each_member's_sign": {"agree": 3, "disagree": 0}, "on_each_pair's_order": {"agree": 3, "disagree": 0}, "mean_difference": 56.7, "mean_absolute_difference_as_percent_of_the_mean_size": 3.0, "mean_absolute_difference_in_changes_between_members_as_percent_of_their_mean_size": 4.3}, "PBEsol against r²SCAN": {"on_each_member's_sign": {"agree": 3, "disagree": 0}, "on_each_pair's_order": {"agree": 3, "disagree": 0}, "mean_difference": -104.0, "mean_absolute_difference_as_percent_of_the_mean_size": 5.1, "mean_absolute_difference_in_changes_between_members_as_percent_of_their_mean_size": 6.9}, "RPBE against r²SCAN": {"on_each_member's_sign": {"agree": 3, "disagree": 0}, "on_each_pair's_order": {"agree": 3, "disagree": 0}, "mean_difference": -49.7, "mean_absolute_difference_as_percent_of_the_mean_size": 2.4, "mean_absolute_difference_in_changes_between_members_as_percent_of_their_mean_size": 2.9}}}]}